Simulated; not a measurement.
{"series": "Ir clusters on bare TiN(100)", "what_changes": "the number of atoms", "about": "These values are gathered from the members' own records, and the series may have further members that aren't given here. A pair of members is compared in the methods that have both. The methods disagree on it if two put it in opposite orders, each by more than any stated margin, and it's otherwise too close to tell if one is within that margin. Signs are counted likewise. A percentage is null where the mean size is within the margin. Agreement between methods doesn't show that they're right.", "quantities": [{"quantity": "heaped less flat, for the whole cluster (positive if flat is lower), in eV", "methods_and_checks": ["Slab DFT in our DFT code, on the lowest flat and heaped clusters that a search with learned potentials and DFT found. Each semilocal method relaxed those, and any hybrid's or VASP's values are single points. A positive binding is a gain. One that breaks or much stretches a bond of the slab counts as reacted, and is used only where no other was found, or where most clusters react. A cluster is heaped if an atom sits on top of others, or stands over 1.2 Å above one and clearly further from the slab, so an upright one counts. Any other is called flat, and can be tilted, puckered or even three-dimensional. Either may be a saddle. This method missed our own marks against measurements. In r²SCAN+rVV10, dimers' binding on metals had a median error of 47% (0.09 eV; always guessing the measured median gives 34%), too strong in 6 of 14, with the right sign in 10 of 11 changes over 0.1 eV. Lone atoms' binding, nearly all on metals, had a median error of 26% (0.53 eV; always guessing the measured median gives 15%), too strong in 21 of 26, with the right sign in 48 of 62 changes over 0.1 eV. Whether the flat cluster of six is the lower gave the observed wetting in 50 of 59 pairs, and wrongly said 'wets' in 9 and 'does not wet' in 0, while guessing that metals alone are wetted gets 50. No nitride, silica or passivated face was among these. The search can miss a form's lowest cluster, and the slab, its mesh or a sheet's cell can be too small. A search of twice the effort from another seed, on 25 random pairs whose surface mostly stays intact, ended over 0.1 eV lower for 8 of 129 structures and as much higher for 1 (by at most 1.2 eV, or 11% of that one's binding against free atoms). It found 6 forms that the first hadn't, and missed 3. With a denser mesh (and a metal one layer thicker) or a wider sheet, the binding per atom of 12 clusters of four against free atoms moved by at most 0.09 eV (2%). Heaped less flat moved by at most 0.11 eV (10% of its mean size), but for one case whose new search missed the lowest heap, by 2.0 eV."], "members": [{"member": "2 atoms", "r²SCAN+rVV10": 1.18, "RPBE": 0.67, "PBEsol": 1.56}, {"member": "3 atoms", "r²SCAN+rVV10": -0.21, "RPBE": -0.6, "PBEsol": -0.08}, {"member": "4 atoms", "r²SCAN+rVV10": -0.96, "RPBE": -1.13, "PBEsol": -0.85}, {"member": "5 atoms", "note": "Its own record lists doubts.", "r²SCAN+rVV10": -1.01, "RPBE": -0.97, "PBEsol": -1.28}, {"member": "6 atoms", "note": "Its own record lists doubts.", "r²SCAN+rVV10": -0.77, "RPBE": -1.13, "PBEsol": -0.86}], "agreement": {"margin": 0.05, "all methods": {"on_each_member's_sign": {"agree": 5, "disagree": 0}, "on_each_pair's_order": {"agree": 7, "disagree": 2, "too_close_to_tell": 1}}, "RPBE against r²SCAN+rVV10": {"on_each_member's_sign": {"agree": 5, "disagree": 0}, "on_each_pair's_order": {"agree": 7, "disagree": 1, "too_close_to_tell": 2}, "mean_difference": -0.278, "mean_absolute_difference_as_percent_of_the_mean_size": 35.6, "mean_absolute_difference_in_changes_between_members_as_percent_of_their_mean_size": 25.7}, "PBEsol against r²SCAN+rVV10": {"on_each_member's_sign": {"agree": 5, "disagree": 0}, "on_each_pair's_order": {"agree": 8, "disagree": 0, "too_close_to_tell": 2}, "mean_difference": 0.052, "mean_absolute_difference_as_percent_of_the_mean_size": 23.7, "mean_absolute_difference_in_changes_between_members_as_percent_of_their_mean_size": 29.6}}}, {"quantity": "binding of the last atom, against a lone adatom, in eV", "methods_and_checks": ["Slab DFT in our DFT code, on the lowest flat and heaped clusters that a search with learned potentials and DFT found. Each semilocal method relaxed those, and any hybrid's or VASP's values are single points. A positive binding is a gain. One that breaks or much stretches a bond of the slab counts as reacted, and is used only where no other was found, or where most clusters react. A cluster is heaped if an atom sits on top of others, or stands over 1.2 Å above one and clearly further from the slab, so an upright one counts. Any other is called flat, and can be tilted, puckered or even three-dimensional. Either may be a saddle. This method missed our own marks against measurements. In r²SCAN+rVV10, dimers' binding on metals had a median error of 47% (0.09 eV; always guessing the measured median gives 34%), too strong in 6 of 14, with the right sign in 10 of 11 changes over 0.1 eV. Lone atoms' binding, nearly all on metals, had a median error of 26% (0.53 eV; always guessing the measured median gives 15%), too strong in 21 of 26, with the right sign in 48 of 62 changes over 0.1 eV. Whether the flat cluster of six is the lower gave the observed wetting in 50 of 59 pairs, and wrongly said 'wets' in 9 and 'does not wet' in 0, while guessing that metals alone are wetted gets 50. No nitride, silica or passivated face was among these. The search can miss a form's lowest cluster, and the slab, its mesh or a sheet's cell can be too small. A search of twice the effort from another seed, on 25 random pairs whose surface mostly stays intact, ended over 0.1 eV lower for 8 of 129 structures and as much higher for 1 (by at most 1.2 eV, or 11% of that one's binding against free atoms). It found 6 forms that the first hadn't, and missed 3. With a denser mesh (and a metal one layer thicker) or a wider sheet, the binding per atom of 12 clusters of four against free atoms moved by at most 0.09 eV (2%). Heaped less flat moved by at most 0.11 eV (10% of its mean size), but for one case whose new search missed the lowest heap, by 2.0 eV."], "members": [{"member": "2 atoms", "r²SCAN+rVV10": 0.97, "RPBE": 0.83, "PBEsol": 1.17}, {"member": "3 atoms", "r²SCAN+rVV10": 1.46, "RPBE": 1.72, "PBEsol": 1.49}, {"member": "4 atoms", "r²SCAN+rVV10": 1.88, "RPBE": 1.51, "PBEsol": 1.99}, {"member": "5 atoms", "note": "Its own record lists doubts.", "r²SCAN+rVV10": 1.37, "RPBE": 1.15, "PBEsol": 1.71}, {"member": "6 atoms", "note": "Its own record lists doubts.", "r²SCAN+rVV10": 1.31, "RPBE": 1.51, "PBEsol": 1.32}], "agreement": {"margin": 0.05, "all methods": {"on_each_member's_sign": {"agree": 5, "disagree": 0}, "on_each_pair's_order": {"agree": 6, "disagree": 3, "too_close_to_tell": 1}}, "RPBE against r²SCAN+rVV10": {"on_each_member's_sign": {"agree": 5, "disagree": 0}, "on_each_pair's_order": {"agree": 7, "disagree": 2, "too_close_to_tell": 1}, "mean_difference": -0.054, "mean_absolute_difference_as_percent_of_the_mean_size": 17.0, "mean_absolute_difference_in_changes_between_members_as_percent_of_their_mean_size": 85.3}, "PBEsol against r²SCAN+rVV10": {"on_each_member's_sign": {"agree": 5, "disagree": 0}, "on_each_pair's_order": {"agree": 9, "disagree": 1}, "mean_difference": 0.138, "mean_absolute_difference_as_percent_of_the_mean_size": 9.9, "mean_absolute_difference_in_changes_between_members_as_percent_of_their_mean_size": 42.1}}}, {"quantity": "energy per atom over the bulk metal, in eV", "methods_and_checks": ["Slab DFT in our DFT code, on the lowest flat and heaped clusters that a search with learned potentials and DFT found. Each semilocal method relaxed those, and any hybrid's or VASP's values are single points. A positive binding is a gain. One that breaks or much stretches a bond of the slab counts as reacted, and is used only where no other was found, or where most clusters react. A cluster is heaped if an atom sits on top of others, or stands over 1.2 Å above one and clearly further from the slab, so an upright one counts. Any other is called flat, and can be tilted, puckered or even three-dimensional. Either may be a saddle. This method missed our own marks against measurements. In r²SCAN+rVV10, dimers' binding on metals had a median error of 47% (0.09 eV; always guessing the measured median gives 34%), too strong in 6 of 14, with the right sign in 10 of 11 changes over 0.1 eV. Lone atoms' binding, nearly all on metals, had a median error of 26% (0.53 eV; always guessing the measured median gives 15%), too strong in 21 of 26, with the right sign in 48 of 62 changes over 0.1 eV. Whether the flat cluster of six is the lower gave the observed wetting in 50 of 59 pairs, and wrongly said 'wets' in 9 and 'does not wet' in 0, while guessing that metals alone are wetted gets 50. No nitride, silica or passivated face was among these. The search can miss a form's lowest cluster, and the slab, its mesh or a sheet's cell can be too small. A search of twice the effort from another seed, on 25 random pairs whose surface mostly stays intact, ended over 0.1 eV lower for 8 of 129 structures and as much higher for 1 (by at most 1.2 eV, or 11% of that one's binding against free atoms). It found 6 forms that the first hadn't, and missed 3. With a denser mesh (and a metal one layer thicker) or a wider sheet, the binding per atom of 12 clusters of four against free atoms moved by at most 0.09 eV (2%). Heaped less flat moved by at most 0.11 eV (10% of its mean size), but for one case whose new search missed the lowest heap, by 2.0 eV."], "members": [{"member": "2 atoms", "r²SCAN+rVV10": 2.42, "RPBE": 2.21, "PBEsol": 2.49}, {"member": "3 atoms", "r²SCAN+rVV10": 2.1, "RPBE": 1.78, "PBEsol": 2.19}, {"member": "4 atoms", "r²SCAN+rVV10": 1.83, "RPBE": 1.61, "PBEsol": 1.92}, {"member": "5 atoms", "note": "Its own record lists doubts.", "r²SCAN+rVV10": 1.77, "RPBE": 1.59, "PBEsol": 1.8}, {"member": "6 atoms", "note": "Its own record lists doubts.", "r²SCAN+rVV10": 1.74, "RPBE": 1.51, "PBEsol": 1.8}], "agreement": {"margin": 0.04, "all methods": {"on_each_member's_sign": {"agree": 5, "disagree": 0}, "on_each_pair's_order": {"agree": 8, "disagree": 0, "too_close_to_tell": 2}}, "RPBE against r²SCAN+rVV10": {"on_each_member's_sign": {"agree": 5, "disagree": 0}, "on_each_pair's_order": {"agree": 8, "disagree": 0, "too_close_to_tell": 2}, "mean_difference": -0.232, "mean_absolute_difference_as_percent_of_the_mean_size": 11.8, "mean_absolute_difference_in_changes_between_members_as_percent_of_their_mean_size": 17.8}, "PBEsol against r²SCAN+rVV10": {"on_each_member's_sign": {"agree": 5, "disagree": 0}, "on_each_pair's_order": {"agree": 9, "disagree": 0, "too_close_to_tell": 1}, "mean_difference": 0.068, "mean_absolute_difference_as_percent_of_the_mean_size": 3.4, "mean_absolute_difference_in_changes_between_members_as_percent_of_their_mean_size": 8.9}}}]}